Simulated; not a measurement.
{"title": "Native point defects in Cu", "crystal": {"formula": "Cu", "structure": "fcc", "space group": "Fm-3m (225)", "r²SCAN conventional cell's edges in Å, and its angles": [3.576, 3.576, 3.576, 90.0, 90.0, 90.0]}, "method": "Plane-wave PAW DFT in our DFT code, in a periodic cell of 108 sites, at the perfect crystal's lattice at 0 K, with no spin–orbit coupling or zero-point energy. The learned potential PET-MAD proposed the starting structures, and gives none of the values. Structures and vibrations are r²SCAN's, without spin, with 0.25 eV of Gaussian smearing and k-points about 0.21 Å⁻¹ apart. Energies are single points on an interpolated mesh that is three times as fine, extrapolated from 0.15 eV of smearing to none, each with a search for lower electronic and magnetic states at 0.41 Å⁻¹. PBEsol and RPBE take those structures, scaled to their own volumes of the crystal. The smooth cutoff's middle is 450 eV in r²SCAN and 360 eV in the others. Each energy is corrected to zero pressure, by r²SCAN's stress and bulk modulus.", "lab_check": "This method missed its lab check. The main method differed from the measured values of 12 energies of vacancies' formation and migration by 12% on average; 5 elements' activation energies of self-diffusion by 3% on average; 5 elements' diffusion coefficients at high temperatures by a factor of 6.9 on average (all too low); 7 tracers' activation energies in compounds by 27% on average (5 too high); and 4 tracers' diffusion coefficients in compounds by a factor of 110 on average (all too low). Those are in Al, Co, Cu, Mo, MoSi2, Ni2Si, Ni3Al, NiAl, TiAl and W, and we found no firm value for Ru, Rh or Ir. Only the compounds' tracers were outside our limits. Compounds were taken as exactly stoichiometric, though a slight excess of one element can move their energies by more than these misses.", "our_tests": "In r²SCAN, in five or six crystals of high symmetry, cells of over twice the size moved 24 single defects' formation energies by 2% on average (0.13 eV at most), and 10 vacancies' barriers by 2% (0.08 eV). One of those cells' 9 searches for an interstitial missed its lowest form, by 0.2 eV. Denser k-points moved such energies by under 1% on average, and prefactors by up to threefold. A second search, on another potential, repeated 20 of 20 defects' barriers, and VASP's single points differed on 13 by under 1% on average (0.04 eV at most). A search can still miss a lower form or route. ", "about": "Defects are dilute and in equilibrium, which a real film may be far from at 400 °C or less. All methods take their entropies from r²SCAN's classical harmonic vibrations, with any under 1.0 THz raised to that, and with an even thermal expansion to first order. Electrons' and spins' entropies are left out. Lengths are in Å, volumes in Å³, charges in e and moments in μB. Bader charges are rough, and are left out where the program found their basins unstable.", "search": "Each unlike site's vacancy was shaken, and an extra atom was tried in the holes and as dumbbells. DFT relaxed the lowest few of each.", "supercell": [[-10.727, 0.0, 0.0], [0.0, 0.0, -10.727], [0.0, -10.727, 0.0]], "perfect crystal, in r²SCAN": {"Cu": {"mean Bader volume": 11.4}}, "sets of far-apart defects that keep the composition, eV": {"Cu's vacancy and interstitial": {"r²SCAN": 4.5, "PBEsol": 4.71, "RPBE": 3.87}}, "defects": [{"defect": "Cu vacancy", "pure": {"formation energy, eV": {"r²SCAN": 1.15, "PBEsol": 1.25, "RPBE": 0.99}, "log10 of its share of the sites at 400 °C": {"r²SCAN": -8.3, "PBEsol": -9.0, "RPBE": -7.1}}, "r²SCAN relaxation volume": -3.7, "r²SCAN formation entropy, in k": 0.8, "in r²SCAN": {"parts": [{"part": "Cu vacancy", "neighbours": {"Cu": "12 at 2.50"}, "neighbours in the perfect cell": {"Cu": "12 at 2.53"}}]}, "structure": {"elements, in order": "Cu107", "positions": [[-3.5635, -8.9392, -8.9392], [-1.7683, -7.1716, -8.9388], [-0.0002, -5.376, -8.9389], [-1.7679, -8.9393, -7.1712], [-0.0003, -7.1718, -7.1716], [0.0001, -8.9393, -5.3758], [-7.1638, -8.9394, -8.9391], [-5.3635, -7.1557, -8.9392], [-3.5736, -5.3658, -8.9392], [-1.7833, -3.5756, -8.939], [0.0003, -1.7755, -8.9392], [-5.3636, -8.9392, -7.1557], [-3.5674, -7.1576, -7.1572], [-1.7819, -5.3719, -7.1574], [-0.0001, -3.5756, -7.1558], [-3.5736, -8.9392, -5.3655], [-1.7818, -7.1573, -5.3718], [-0.0001, -5.3656, -5.3658], [-1.7835, -8.9391, -3.5756], [-0.0001, -7.1556, -3.5758], [0.0, -8.9389, -1.7755], [-8.9595, -7.1716, -8.939], [-7.1535, -5.3656, -8.9392], [-5.3635, -3.5757, -8.9391], [-3.5734, -1.7856, -8.9391], [-1.7673, 0.0203, -8.9395], [-8.9592, -8.9391, -7.1711], [-7.1594, -7.1574, -7.1575], [-5.3636, -5.3673, -7.1537], [-3.5718, -3.5755, -7.154], [-1.7816, -1.7793, -7.1573], [0.0002, 0.0207, -7.1723], [-7.1535, -8.939, -5.3656], [-5.3635, -7.1538, -5.3671], [-3.5721, -5.3669, -5.3672], [-1.7854, -3.5755, -5.3674], [0.0, -1.7856, -5.3655], [-5.3637, -8.9392, -3.5755], [-3.572, -7.1537, -3.5756], [-1.7854, -5.3671, -3.5757], [0.0002, -3.5757, -3.5759], [-3.5736, -8.9391, -1.7856], [-1.7818, -7.1573, -1.7796], [0.0001, -5.3655, -1.7857], [-1.7677, -8.9391, 0.0201], [-0.0004, -7.1715, 0.0201], [-8.9435, -3.5756, -8.9391], [-7.1533, -1.7857, -8.9392], [-5.3635, 0.0043, -8.9392], [-8.9453, -5.372, -7.1574], [-7.1551, -3.5756, -7.1537], [-5.3634, -1.784, -7.1538], [-3.5674, 0.0061, -7.1574], [-8.9453, -7.1573, -5.372], [-7.1551, -5.3673, -5.3671], [-5.3636, -3.5754, -5.3653], [-3.572, -1.784, -5.3673], [-1.7818, 0.0061, -5.3718], [-8.9436, -8.939, -3.5756], [-7.1552, -7.1538, -3.5754], [-5.3634, -5.3651, -3.5756], [-3.5738, -3.5754, -3.5757], [-1.7853, -1.7839, -3.5757], [0.0, 0.0045, -3.5756], [-7.1535, -8.9392, -1.7855], [-5.3636, -7.1537, -1.7839], [-3.5719, -5.3671, -1.784], [-1.7851, -3.5757, -1.7841], [0.0001, -1.7858, -1.7858], [-5.3636, -8.9393, 0.0043], [-3.5673, -7.1575, 0.0061], [-1.7817, -5.3719, 0.0062], [0.0001, -3.5757, 0.0045], [-8.9593, 0.0203, -8.9389], [-8.9452, -1.7794, -7.1574], [-7.1596, 0.0061, -7.1574], [-8.9415, -3.5758, -5.3674], [-7.1551, -1.784, -5.3672], [-5.3636, 0.0026, -5.3672], [-8.9415, -5.3673, -3.5756], [-7.153, -3.5757, -3.5756], [-5.3636, -1.7859, -3.5756], [-3.5719, 0.0024, -3.5755], [-8.9454, -7.1574, -1.7795], [-7.1552, -5.3673, -1.784], [-5.3634, -3.5757, -1.7861], [-3.5718, -1.7842, -1.7842], [-1.7815, 0.0061, -1.7794], [-8.9594, -8.9392, 0.0201], [-7.1598, -7.1575, 0.0062], [-5.3635, -5.3673, 0.0025], [-3.5717, -3.5757, 0.0026], [-1.7816, -1.7795, 0.0059], [0.0003, 0.0206, 0.0202], [-8.9452, 0.0062, -5.3718], [-8.9415, -1.7842, -3.5758], [-7.1553, 0.0026, -3.5756], [-8.9416, -3.5756, -1.784], [-7.1551, -1.784, -1.784], [-5.3636, 0.0023, -1.7839], [-8.9454, -5.3718, 0.0062], [-7.155, -3.5756, 0.0024], [-5.3633, -1.7841, 0.0024], [-3.5672, 0.006, 0.0059], [-8.9453, 0.0062, -1.7794], [-8.9454, -1.7794, 0.0061], [-7.1598, 0.006, 0.0062]]}}, {"defect": "Cu interstitial", "pure": {"formation energy, eV": {"r²SCAN": 3.35, "PBEsol": 3.45, "RPBE": 2.88}}, "r²SCAN relaxation volume": 21.7, "r²SCAN formation entropy, in k": 10.2, "in r²SCAN": {"parts": [{"part": "Cu interstitial", "neighbours": {"Cu": "1 at 2.10, 4 at 2.23, 1 at 2.50, 4 at 2.64"}, "Bader charge": -0.12, "Bader volume": 10.8}], "dumbbell": "Cu and Cu share Cu's site, 2.10 Å apart along about ⟨100⟩.", "other atoms far off any site, with that distance": [["Cu", 1.05]]}, "structure": {"elements, in order": "Cu109", "positions": [[-1.0512, -8.9386, -8.9396], [-3.5554, -8.9388, -8.9389], [-1.9364, -6.8942, -8.9386], [0.0002, -5.3386, -8.9394], [-1.9365, -8.9387, -6.895], [-0.0002, -7.2298, -7.2304], [-0.0001, -8.939, -5.339], [-7.1724, -8.9387, -8.9385], [-5.3634, -7.1491, -8.9394], [-3.6491, -5.2872, -8.9394], [-1.7984, -3.5754, -8.9392], [0.0004, -1.8125, -8.9388], [-5.3636, -8.9391, -7.149], [-3.6081, -7.1217, -7.1218], [-1.7863, -5.3327, -7.1153], [0.0001, -3.5758, -7.145], [-3.6493, -8.9392, -5.2879], [-1.7863, -7.1151, -5.3328], [0.0002, -5.3754, -5.3753], [-1.7985, -8.9391, -3.5759], [0.0, -7.145, -3.5756], [0.0, -8.9392, -1.8124], [-8.7906, -6.8948, -8.9401], [-7.0778, -5.2877, -8.9394], [-5.3634, -3.5754, -8.9392], [-3.6486, -1.8636, -8.9387], [-1.9357, -0.2568, -8.9383], [-8.7906, -8.9395, -6.895], [-7.1189, -7.1215, -7.1223], [-5.3635, -5.3448, -7.1248], [-3.5783, -3.5757, -7.1226], [-1.7863, -1.8185, -7.1146], [0.0, 0.0793, -7.2309], [-7.0781, -8.9394, -5.2876], [-5.3637, -7.1247, -5.3448], [-3.5731, -5.3467, -5.3467], [-1.7751, -3.5762, -5.3465], [0.0, -1.7763, -5.3753], [-5.3636, -8.9394, -3.5759], [-3.5785, -7.123, -3.5758], [-1.7755, -5.3469, -3.5755], [-0.0002, -3.5758, -3.5757], [-3.6492, -8.939, -1.864], [-1.7868, -7.1153, -1.8186], [-0.0003, -5.3756, -1.7761], [-1.9363, -8.9393, -0.2574], [0.0, -7.2309, 0.0788], [-8.9286, -3.5756, -8.9397], [-7.0781, -1.8635, -8.9394], [-5.3636, -0.0023, -8.9393], [-8.9409, -5.3329, -7.1158], [-7.149, -3.5756, -7.1233], [-5.3637, -1.8064, -7.1248], [-3.6078, -0.0295, -7.1216], [-8.9405, -7.115, -5.3328], [-7.1541, -5.3466, -5.347], [-5.3638, -3.5756, -5.3455], [-3.5733, -1.8047, -5.3467], [-1.7862, -0.0358, -5.3329], [-8.9285, -8.9392, -3.5757], [-7.1488, -7.1229, -3.5758], [-5.3633, -5.3453, -3.5757], [-3.5671, -3.5755, -3.576], [-1.7752, -1.8045, -3.576], [0.0, -0.0064, -3.5757], [-7.078, -8.9391, -1.8636], [-5.3633, -7.1248, -1.8063], [-3.5729, -5.3464, -1.8048], [-1.7752, -3.5755, -1.8047], [-0.0002, -1.776, -1.776], [-5.3631, -8.9392, -0.0022], [-3.6077, -7.1218, -0.0297], [-1.7865, -5.3326, -0.0361], [-0.0004, -3.5757, -0.0066], [-8.7911, -0.2563, -8.9395], [-8.9406, -1.8186, -7.1154], [-7.1195, -0.0295, -7.122], [-8.952, -3.5759, -5.3469], [-7.1541, -1.8048, -5.3466], [-5.3638, -0.0265, -5.3449], [-8.952, -5.3468, -3.5756], [-7.1602, -3.5758, -3.5758], [-5.3637, -1.806, -3.5759], [-3.5783, -0.0286, -3.5758], [-8.9406, -7.1156, -1.8185], [-7.1539, -5.3465, -1.805], [-5.3635, -3.5754, -1.8061], [-3.573, -1.8046, -1.8049], [-1.7865, -0.0362, -1.8189], [-8.7909, -8.9392, -0.2561], [-7.1188, -7.1219, -0.0302], [-5.3634, -5.3447, -0.0269], [-3.5781, -3.5754, -0.0287], [-1.7864, -1.8181, -0.0363], [0.0002, 0.0792, 0.0789], [-8.9405, -0.0364, -5.3331], [-8.9519, -1.8047, -3.5758], [-7.1492, -0.0288, -3.5758], [-8.9522, -3.5755, -1.8045], [-7.1541, -1.8049, -1.8048], [-5.3637, -0.0268, -1.8067], [-8.9406, -5.3329, -0.0365], [-7.1487, -3.5756, -0.0288], [-5.3632, -1.8065, -0.0267], [-3.6079, -0.0294, -0.0297], [-8.9407, -0.0363, -1.8181], [-8.9409, -1.8185, -0.0362], [-7.1189, -0.0299, -0.0296], [1.0497, 1.7878, 1.788]]}}], "run_times": ["r²SCAN relaxation of the crystal, and its stresses in each functional, in our DFT code (1 atoms): 13 s on 16 vCPUs (AMD EPYC).", "r²SCAN relaxation in our DFT code, 3 runs (107 to 109 atoms): 10 to 17 s each on one H200.", "r²SCAN single point, with a search for lower electronic states, in our DFT code, 3 runs (107 to 109 atoms): 18 to 37 s each on one H200.", "PBEsol single point, with a search for lower electronic states, in our DFT code, 3 runs (107 to 109 atoms): 13 to 17 s each on one H200.", "RPBE single point, with a search for lower electronic states, in our DFT code, 3 runs (107 to 109 atoms): 18 to 21 s each on one H200.", "r²SCAN vibrations in our DFT code, 4 runs (107 to 109 atoms): 12 to 155 s each on one H200.", "search for forms on a learned potential, 2 runs (107 to 109 atoms): 45 to 71 s each on 16 vCPUs (AMD EPYC, Intel Xeon).", "r²SCAN single points on proposed structures in our DFT code, 2 runs (107 to 109 atoms): 8 to 11 s each on one H200."]}